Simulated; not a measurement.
{"property": "nucleation of a metal on a surface: a small cluster, flat against heaped", "metal": "Pd", "atoms": 4, "substrate": "bare GaAs(110)", "series": ["Pd clusters on bare GaAs(110), by the number of atoms", "Clusters of 4 atoms on bare GaAs(110), by the metal", "Clusters of 4 Pd atoms, by the substrate"], "slab": "The slab was cut from the bulk crystal, with 5 atomic layers and a bare, relaxed back. The lowest 2 are held. Its cell has 60 atoms.", "method": "Plane-wave PAW DFT, with a dipole correction, a 2×2 k-mesh shifted off Γ and 0.03 eV of Gaussian smearing, from which the energies are extrapolated to none. r²SCAN+rVV10 (cutoff 450 eV) chose the structures. PBEsol (420 eV) and rev-vdW-DF2 (420 eV) relaxed those again wherever they give a value, with no wider search. All are on r²SCAN+rVV10's lattice. HSE06+D3(BJ) (420 eV) gives single points on r²SCAN+rVV10's structures. In the DFT code each final energy had a search for lower electronic states with collinear spins, which doesn't try every magnetic order. There is no spin–orbit, zero-point or thermal term, and no vibrations were calculated. The free atom is in each method's lowest state, which needn't be the real atom's.", "search": "The learned potentials PET-MAD-S v1.6.0 and PET-OMat-S v1.0.0 (with D3) and a third one relaxed 522 random, grown and altered starts, some of them as deep as the lone adatom, and any that split or came within 4.3 Å of its periodic image was dropped. r²SCAN+rVV10 at 450 eV on a 1×1 k-mesh shifted off Γ began to relax 35 of their low structures, and went on with 9, of which 7 had the full settings. A potential also chose some of the relaxations' steps, but every structure here ends on DFT's own forces (at most 0.06 eV/Å, or 0.08 in the other relaxed methods).", "definitions": "A cluster is heaped if an atom sits on top of others, or stands over 1.2 Å above one and clearly further from the slab, so an upright one counts. Any other is called flat, and can be tilted, puckered or even three-dimensional. Either may be a saddle. One under which a bond of the slab has parted counts apart, as reacted. Reactions, alloying and defects weren't searched for. But for their difference, the energies are of the lower of flat and heaped, and a positive binding is a gain.", "known_errors": "This method missed our own marks against measurements. In r²SCAN+rVV10, dimers' binding on metals had a median error of 47% (0.09 eV; always guessing the measured median gives 34%), too strong in 6 of 14, with the right sign in 10 of 11 changes over 0.1 eV. Lone atoms' binding, nearly all on metals, had a median error of 26% (0.53 eV; always guessing the measured median gives 15%), too strong in 21 of 26, with the right sign in 48 of 62 changes over 0.1 eV. Whether the flat cluster of six is the lower gave the observed wetting in 50 of 59 pairs, and wrongly said 'wets' in 9 and 'does not wet' in 0, while guessing that metals alone are wetted gets 50. No nitride, silica or passivated face was among these. A search of twice the effort from another seed, on 25 random pairs of this sort, ended over 0.1 eV lower for 8 of 129 structures and as much higher for 1 (by at most 1.2 eV, or 11% of that one's binding against free atoms). It found 6 forms that the first hadn't, and missed 3. With a denser mesh (and a metal one layer thicker) or a wider sheet, the binding per atom of 12 clusters of four against free atoms moved by at most 0.09 eV (2%). Heaped less flat moved by at most 0.11 eV (10% of its mean size), but for one case whose new search missed the lowest heap, by 2.0 eV.", "doubts": ["Bulk Pd is magnetic in r²SCAN+rVV10, which the real metal isn't.", "Some of these results are doubtful; see the notes after them."], "note": "Its flat form's atoms differ in height by 1.1 Å, so that form isn't a level layer.", "structures_in_r²SCAN+rVV10": {"surface_cell_ang": [[11.98, 0.0], [0.0, 11.3]], "flat": {"shape": "planar", "raised_atoms": 0, "distances_between_neighbours_ang": [2.73, 2.77, 2.97], "each_atom's_nearest_in_the_slab_ang": ["As 2.43, Ga 2.46, As 2.59, Ga 2.60", "Ga 2.39, Ga 2.51, As 2.53, As 2.65", "As 2.54, Ga 2.54, As 2.63, As 2.84", "Ga 2.41, Ga 2.49, As 2.62, As 2.64, Ga 2.65, As 2.74"], "heights_over_the_clean_slab's_highest_atom_but_H_ang": [-0.16, -0.92, 0.15, -0.69], "largest_move_of_a_slab_atom_but_H_ang": 0.63, "bader_charge_e": -0.9, "atoms'_Hirshfeld_moments_muB": [0.0, 0.0, 0.0, 0.0], "moment_of_the_cell_muB": 0.0, "highest_filled_and_lowest_empty_level_on_the_mesh_from_the_vacuum_eV": [-4.91, -3.87], "binding_within_the_cluster_lifted_off_and_frozen_eV": 3.71, "binding_of_that_frozen_cluster_to_the_slab_eV": 11.65, "distance_to_its_periodic_image_ang": 5.3, "atoms_from_its_middle_ang": ["Pd 3.51 -0.48 0.24", "Pd 0.92 0.77 -0.51", "Pd -1.09 -0.81 0.55", "Pd -3.33 0.52 -0.29"], "nearest_slab_atoms_ang": ["Ga 2.87 1.89 0.29", "Ga -5.40 1.73 -0.06", "As 2.64 -0.33 -2.02", "Ga -1.24 1.72 0.34", "As -1.27 -0.26 -1.92", "As 4.64 -2.78 0.55", "Ga 4.71 -1.64 -1.75", "As -5.35 -0.13 -1.83", "As 0.63 -2.80 0.45", "As -3.33 3.02 0.56", "Ga -3.33 -1.63 -1.84", "As 0.74 3.16 0.63", "As -3.22 -2.68 0.43", "Ga 0.67 -1.75 -1.85", "Ga -1.33 -4.05 -0.22"]}, "heaped": {"shape": "planar", "raised_atoms": 1, "distances_between_neighbours_ang": [2.68, 2.68, 2.78, 2.86], "each_atom's_nearest_in_the_slab_ang": ["Ga 2.39, Ga 2.44, Ga 2.64, As 2.65, As 2.67", "Ga 2.44, Ga 2.53, As 2.63, Ga 2.63, As 2.67, As 2.77", "Ga 2.53, As 2.55", "As 2.30"], "heights_over_the_clean_slab's_highest_atom_but_H_ang": [-0.47, -0.29, 0.79, 1.5], "largest_move_of_a_slab_atom_but_H_ang": 0.71, "bader_charge_e": -0.79, "atoms'_Hirshfeld_moments_muB": [0.0, 0.0, 0.0, 0.0], "moment_of_the_cell_muB": 0.0, "highest_filled_and_lowest_empty_level_on_the_mesh_from_the_vacuum_eV": [-4.82, -3.83], "binding_within_the_cluster_lifted_off_and_frozen_eV": 4.94, "binding_of_that_frozen_cluster_to_the_slab_eV": 9.86, "distance_to_its_periodic_image_ang": 7.5, "atoms_from_its_middle_ang": ["Pd -1.54 0.84 -0.85", "Pd 2.88 0.62 -0.67", "Pd 0.61 -0.55 0.41", "Pd -1.95 -0.92 1.12"], "nearest_slab_atoms_ang": ["As -1.46 -2.35 -0.61", "Ga -3.46 2.28 -0.83", "Ga 0.66 1.82 -0.49", "Ga 4.71 2.22 -0.91", "As 2.54 -2.01 -0.38", "As 4.61 0.39 -2.64", "Ga 2.51 -1.00 -2.72", "Ga -1.45 -1.00 -2.74", "As -3.47 0.45 -2.63", "As -1.34 3.44 -0.25", "As 2.62 3.35 -0.25", "As 0.53 0.44 -2.72", "Ga 0.67 -3.40 -1.00"]}, "reacted": {"shape": "planar", "distances_between_neighbours_ang": [2.79, 2.82, 2.95, 3.24], "each_atom's_nearest_in_the_slab_ang": ["Ga 2.42, Ga 2.47, As 2.55, As 2.59", "Ga 2.51, As 2.53, Ga 2.57, As 2.64, Ga 2.66, As 2.78", "Ga 2.44, Ga 2.47, As 2.52, As 2.62", "Ga 2.40, As 2.47, Ga 2.57, As 2.63"], "heights_over_the_clean_slab's_highest_atom_but_H_ang": [-0.72, -0.52, -0.71, -0.34], "slab_bonds_parted": {"As–Ga": 2}, "largest_move_of_a_slab_atom_but_H_ang": 1.11, "bader_charge_e": -1.06, "atoms'_Hirshfeld_moments_muB": [0.0, 0.0, 0.0, 0.0], "moment_of_the_cell_muB": 0.0, "highest_filled_and_lowest_empty_level_on_the_mesh_from_the_vacuum_eV": [-5.19, -3.97], "distance_to_its_periodic_image_ang": 7.6, "atoms_from_its_middle_ang": ["Pd -0.89 1.26 -0.15", "Pd 0.56 -1.31 0.05", "Pd 2.55 1.24 -0.14", "Pd -2.22 -1.19 0.23"], "nearest_slab_atoms_ang": ["Ga -1.11 -1.07 -1.89", "Ga 0.83 2.80 0.60", "Ga -3.24 1.98 0.03", "As -1.12 -3.02 1.46", "Ga 4.88 2.03 0.04", "Ga 0.78 -3.81 0.17", "As 0.85 0.39 -1.80", "Ga -3.10 -3.61 0.12", "As -1.42 3.63 0.75", "As 3.06 3.64 0.78", "As -3.30 0.23 -1.70", "As 2.79 -2.52 0.77", "Ga 2.72 -1.29 -1.50", "As 4.73 0.21 -1.63", "As -5.15 -2.36 0.65"]}}, "states_in_HSE06+D3(BJ)": {"flat": {"moment_of_the_cell_muB": 0.0, "highest_filled_and_lowest_empty_level_on_the_mesh_from_the_vacuum_eV": [-5.05, -3.62]}, "heaped": {"moment_of_the_cell_muB": 0.0, "highest_filled_and_lowest_empty_level_on_the_mesh_from_the_vacuum_eV": [-5.06, -3.6]}, "clean slab": {"band_edges_from_the_vacuum_on_a_2x2_mesh_through_Gamma_eV": [-5.33, -4.0]}}, "lone_adatom": {"binding_against_the_free_atom_eV": {"r²SCAN+rVV10": 3.93, "PBEsol": 4.16, "rev-vdW-DF2": 3.58, "HSE06+D3(BJ)": 3.5}, "in_r²SCAN+rVV10": {"each_atom's_nearest_in_the_slab_ang": ["Ga 2.47, Ga 2.47, Ga 2.59, As 2.68, As 2.75, As 2.75"], "heights_over_the_clean_slab's_highest_atom_but_H_ang": [-0.49], "largest_move_of_a_slab_atom_but_H_ang": 0.17, "bader_charge_e": -0.25, "atoms'_Hirshfeld_moments_muB": [0.0], "moment_of_the_cell_muB": 0.0, "highest_filled_and_lowest_empty_level_on_the_mesh_from_the_vacuum_eV": [-5.28, -3.85]}}, "free_atom's_unpaired_electrons": {"r²SCAN+rVV10": 0.0, "PBEsol": 0.0, "rev-vdW-DF2": 0.0, "HSE06+D3(BJ)": 0.0}, "bulk_metal_cohesive_energy_eV": {"r²SCAN+rVV10": 4.44, "PBEsol": 4.44, "rev-vdW-DF2": 4.02}, "clean_slab_in_r²SCAN+rVV10": {"band_edges_from_the_vacuum_on_a_2x2_mesh_through_Gamma_eV": [-5.17, -4.16]}, "other_runs": "Those of the lone adatom, the clean slab and the other references are in this pair's record of two atoms, and each smaller cluster's in its own.", "notes_on_the_results": {"doubts": ["An atom of the heaped cluster of 3 lies 0.8 Å below the slab's highest atom but H, and so in the surface or a hollow of it.", "An atom of the flat cluster lies 0.9 Å below the slab's highest atom but H, and so in the surface or a hollow of it.", "With 4 Pd, a heaped structure that was about 0.6 eV lower on the rough settings didn't keep that form as it was relaxed further. So the heaped one that is left lies high, and the energies that would rest on it are left out.", "With 4 Pd a learned potential gave a lower structure that came too near its periodic image, such as an endless chain, so a larger cell may hold a lower and longer shape.", "With 3 and 4 Pd a reacted structure lies lower in r²SCAN+rVV10, so the intact ones that the energies use are only metastable."]}, "run_times": ["relaxations with a learned potential, and not DFT, 5 runs (64 atoms): 1 to 23 s each on one shared H100.", "search for a cluster's structures on the learned potential PET-MAD-S v1.6.0 (64 atoms): 648 s on 8 vCPUs (AMD EPYC).", "search for a cluster's structures on the learned potential PET-OMat-S v1.0.0 (64 atoms): 392 s on 8 vCPUs (AMD EPYC).", "r²SCAN+rVV10 points of a first look at a cluster, in the DFT code, 8 runs (64 atoms): 112 to 345 s each on 8 vCPUs (AMD EPYC, Intel Xeon).", "r²SCAN+rVV10 points of a first look at a cluster (first steps chosen on PET-OMat-S v1.0.0, corrected to them), in the DFT code, 12 runs (64 atoms): 95 to 357 s each on 8 vCPUs (AMD EPYC, Intel Xeon).", "r²SCAN+rVV10 points of a first look at a cluster (first steps chosen on PET-MAD-S v1.6.0, corrected to them), in the DFT code, 14 runs (64 atoms): 107 to 653 s each on 8 vCPUs (AMD EPYC, Intel Xeon).", "r²SCAN+rVV10 points that relax a cluster, with the search for lower states, in the DFT code, 4 runs (64 atoms): 214 to 751 s each on 16 vCPUs (AMD EPYC, Intel Xeon).", "r²SCAN+rVV10 points that relax a cluster (first steps chosen on PET-OMat-S v1.0.0, corrected to them), in the DFT code, 4 runs (64 atoms): 32 to 236 s each on 8 vCPUs (AMD EPYC, Intel Xeon).", "r²SCAN+rVV10 points that relax a cluster, with the search for lower states (first steps chosen on PET-OMat-S v1.0.0, corrected to them), in the DFT code, 2 runs (64 atoms): 200 to 305 s each on 16 vCPUs (AMD EPYC).", "search for a cluster's structures at the lone adatom's depth, on the learned potential PET-MAD-S v1.6.0, 2 runs (64 atoms): 62 to 64 s each on 16 vCPUs (Intel Xeon).", "search for a cluster's structures at the lone adatom's depth, on the learned potential PET-OMat-S v1.0.0, 2 runs (64 atoms): 71 to 76 s each on 16 vCPUs (AMD EPYC).", "r²SCAN+rVV10 points that relax a cluster (first steps chosen on PET-MAD-S v1.6.0, corrected to them), in the DFT code (64 atoms): 72 s on 8 vCPUs (AMD EPYC).", "r²SCAN+rVV10 points that relax a cluster, with the search for lower states (first steps chosen on PET-MAD-S v1.6.0, corrected to them), in the DFT code (64 atoms): 245 s on 16 vCPUs (Intel Xeon).", "PBEsol points that relax a cluster, with the search for lower states, in the DFT code (64 atoms): 332 s on 16 vCPUs (Intel Xeon).", "rev-vdW-DF2 points that relax a cluster, with the search for lower states, in the DFT code (64 atoms): 318 s on 16 vCPUs (Intel Xeon).", "HSE06+D3(BJ) single point of a cluster on its slab, with the search for lower states, in the DFT code, 2 runs (64 atoms): 1,978 to 2,219 s each on 32 vCPUs (AMD EPYC 9755, Intel Xeon).", "r²SCAN+rVV10 single points of a cluster lifted off its slab, with the search for lower states, in the DFT code, 2 runs (4 atoms): 117 to 156 s each on 8 vCPUs (AMD EPYC 9755).", "PBEsol points that relax a cluster, with the search for lower states (first steps chosen on PET-OMat-S v1.0.0, corrected to them), in the DFT code (64 atoms): 208 s on 16 vCPUs (AMD EPYC).", "rev-vdW-DF2 points that relax a cluster, with the search for lower states (first steps chosen on PET-OMat-S v1.0.0, corrected to them), in the DFT code (64 atoms): 421 s on 16 vCPUs (Intel Xeon)."]}